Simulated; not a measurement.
{"material": "I4₁/amd BaCu₂O₂(100) on Cmc2₁ Zn₂PN₃(100)", "family": "junctions of semiconductors and insulators", "design": {"substrate": "Zn2PN3", "film": "BaCu2O2", "fit": 1}, "method": "One abrupt interface between two stoichiometric slabs in vacuum, at 0 K, with the film strained to the substrate. Indices are on the axes of each space group's standard setting. Each crystal was relaxed beforehand in r²SCAN+rVV10 in VASP. The learned potential PET-MAD ranked its faces and endings, and with D3 chose the arrangement, and but for magnetic metals and some other magnets set the film's thinning and inner displacements and each slab's far face, which DFT holds as they are. r²SCAN+rVV10 in our DFT code (PAW, 480 eV, dipole correction) relaxed up to 6 Å on each side of the interface, and the same atoms of each slab alone, for up to three pairs of endings. The values are those of the pair with the highest work of separation less the cost of its two cuts, which is the potential's less what the bare slabs gain in DFT. Band edges are those of the unstrained bulk crystals in HSE06, plus any spin–orbit shift from r²SCAN in VASP, lined up by the atoms' potentials in each slab's middle, and followed to the interface along any field there.", "check_against_measurements": {"summary": "The valence offsets were compared with published measurements on 103 pairs, whatever face was measured, and the conduction offsets on 40, many of them derived from measured gaps. They were 0.91 and 0.93 eV off (root mean square). Half of the valence offsets were within 0.38 eV, but 19 missed by over 1 eV, and the worst by 3.9 eV. Sorted afterwards, those with a face that is said to be made neutral by a partly filled plane, or with a warning of a field, did no better than predicting no change, and those with a gap of over 6 eV were about 1.2 eV off. The work and the dipole are unchecked. About a fifth of the library was added after this comparison: most of its magnets, ordered alloys and semimetals, every crystal of over 24 atoms, and those with Pr, Nd or a noble gas.", "properties": {"valence offset": {"bar": "missed, with a mean error in a change of 0.92 eV, against a bar of 0.35 and 1.76 for predicting no change", "least_change_taken_as_resolved": "0.95 eV"}, "conduction offset": {"bar": "missed, with a mean error in a change of 0.70 eV, against a bar of 0.35 and 1.42 for predicting no change", "least_change_taken_as_resolved": "0.95 eV"}}}, "known_limit": "Our DFT code often warns that a k-mesh, which is shifted off Γ, lacks the crystal's symmetry. For 107 bulk crystals with that warning, the HSE06 gaps were within 0.1 eV of VASP's. Its effect on the slabs is untested.", "warnings": ["Nothing tests how far the two crystals would react in time, or whether this interface could be grown. Other faces, endings or oxygen contents can give very different values."], "caution": "Some of these results are doubtful; see the notes after them.", "substrate": {"formula": "Zn2PN3", "space_group": "Cmc2_1", "lattice_lengths_A": [9.309, 5.438, 4.92], "face": "(100)", "cells_in_the_ending": 1, "outer_planes_before_relaxing": "Zn₂N₂, P₂N₂ at 1.5 Å, Zn₂N₂ at 3.0 Å", "on_the_relaxed_bare_face": "each element's outermost atom lies at a depth of 0.0 Å for N, 0.1 Å for Zn and 1.3 Å for P", "hse06_gap_eV": 4.21, "r2scan_rvv10_gap_without_spin_orbit_coupling_eV": 3.13, "spin_orbit_coupling_included": true, "bare_ionisation_energy_eV": 6.09, "bare_electron_affinity_eV": 1.88}, "film": {"formula": "BaCu2O2", "space_group": "I4_1/amd", "lattice_lengths_A": [5.693, 5.693, 10.027], "face": "(100)", "cells_in_the_ending": 1, "outer_planes_before_relaxing": "Cu, Ba₂Cu₂O₄ at 1.4 Å, Cu₂ at 2.8 Å (the cut goes through a plane of Cu₂, and leaves it partly filled, with Cu)", "on_the_relaxed_bare_face": "each element's outermost atom lies at a depth of 0.0 Å for Cu, 0.1 Å for Ba and 0.3 Å for O", "note": "The lattice lengths are the unstrained crystal's, and the bare levels the strained film's.", "hse06_gap_eV": 2.58, "r2scan_rvv10_gap_without_spin_orbit_coupling_eV": 1.58, "spin_orbit_coupling_included": true, "bare_ionisation_energy_eV": 4.07, "bare_electron_affinity_eV": 1.48}, "fit": "1 cell of BaCu₂O₂(100) on 2 of Zn₂PN₃(100), with [010] along [010], in 53.5 Å² and 166 atoms; the film is strained by −1.9% and −4.5% in the plane and +3.2% along its normal", "values": {"valence_offset_eV": 0.11, "conduction_offset_eV": -1.52, "work_of_separation_J_per_m2": 1.67, "shortest_distance_across_A": 1.87, "interface_dipole_eV": -1.91, "alignment": "between types I and II, as the two valence edges are nearly level"}, "standard_errors": {}, "definitions": {"valence_offset_eV": "The film's valence edge less the substrate's.", "conduction_offset_eV": "The film's conduction edge less the substrate's.", "work_of_separation_J_per_m2": "The energy to part the interface into two relaxed slabs, with the film still strained.", "shortest_distance_across_A": "The shortest distance between an atom of the substrate and one of the film.", "interface_dipole_eV": "How far joining raises the film's levels against the substrate's, from where a common vacuum level puts them."}, "search": ["the learned potential PET-MAD, with D3's dispersion, relaxed 32 placings, and has a work of separation of 1.65 J/m² for this one", "Zn₂PN₃ ends, before relaxing and in one cell of its face, in Zn₂N₂, P₂N₂ at 1.5 Å, Zn₂N₂ at 3.0 Å", "BaCu₂O₂ ends, before relaxing and in one cell of its face, in Cu, Ba₂Cu₂O₄ at 1.4 Å, Cu₂ at 2.8 Å (the cut goes through a plane of Cu₂, and leaves it partly filled, with Cu)"], "other_endings": [], "bonding": "shortest distance across 1.87 Å (Cu–N, the film's atom first); contacts within 1.17 times their covalent radii and 0.7 Å of both atoms' shortest: Cu–N 1.9 per nm² at 1.87 Å, O–Zn 5.6 per nm² at 1.99–2.16 Å, Cu–Zn 3.7 per nm² at 2.57–2.63 Å, Ba–N 3.7 per nm² at 2.63–2.69 Å", "structure": {"cell_A": [[0.0, 5.438, 0.0], [-9.84, 0.0, 0.0], [0.0, 0.0, 50.4]], "symbols": "Zn Zn N N P P N N N N Zn Zn Zn Zn N N P P N N N N Zn Zn Zn Zn N N P P N N N N Zn Zn Zn Zn N N P P N N N N Zn Zn Zn Zn N N P P N N N N Zn Zn Zn Zn N N P P N N N N Zn Zn Zn Zn N N P P N N N N Zn Zn Zn Zn N N P P N N N N Zn Zn Cu Ba Ba Cu Cu O O O O Cu Cu Ba Ba Cu Cu O O O O Cu Cu Ba Ba Cu Cu O O O O Cu Cu Ba Ba Cu Cu O O O O Cu Cu Ba Ba Cu Cu O O O O Cu Cu Ba Ba Cu Cu O O O O Cu Cu Ba Ba Cu Cu O O O O Cu", "substrate_atoms": 96, "positions_from_the_learned_potential_A": [[-2.37, 3.49, 6.72], [-9.75, 1.95, 6.71], [-0.47, 3.79, 6.63], [-2.93, 1.64, 6.63], [-2.53, 0.88, 7.98], [-0.07, 4.56, 7.98], [-0.81, 0.65, 8.0], [-3.27, 4.79, 8.0], [-2.92, 1.65, 9.36], [-0.46, 3.79, 9.36], [-9.83, 1.85, 9.58], [-2.45, 3.58, 9.58], [-2.46, 0.87, 11.13], [-0.0, 4.57, 11.13], [-0.47, 1.07, 11.33], [-2.93, 4.37, 11.33], [-2.52, 3.59, 12.68], [-0.06, 1.85, 12.68], [-0.82, 3.36, 12.68], [-3.28, 2.08, 12.68], [-2.93, 4.37, 14.02], [-0.47, 1.07, 14.02], [-0.0, 4.57, 14.21], [-2.46, 0.87, 14.21], [-2.46, 3.58, 15.8], [-0.0, 1.85, 15.8], [-0.47, 3.79, 15.99], [-2.93, 1.65, 15.99], [-2.52, 0.87, 17.33], [-0.06, 4.57, 17.33], [-0.82, 0.64, 17.33], [-3.28, 4.79, 17.33], [-2.94, 1.67, 18.66], [-0.48, 3.79, 18.68], [-9.84, 1.86, 18.87], [-2.47, 3.59, 18.87], [-2.45, 0.86, 20.39], [-0.02, 4.56, 20.47], [-0.46, 1.08, 20.63], [-2.92, 4.38, 20.64], [-2.53, 3.59, 22.0], [-0.08, 1.84, 22.01], [-0.82, 3.37, 22.04], [-3.29, 2.06, 21.93], [-2.99, 4.33, 23.35], [-0.51, 1.02, 23.33], [-9.72, 4.54, 23.63], [-2.43, 0.74, 23.2], [-7.29, 3.49, 6.72], [-4.83, 1.95, 6.71], [-5.39, 3.79, 6.63], [-7.85, 1.64, 6.63], [-7.45, 0.88, 7.98], [-4.99, 4.56, 7.98], [-5.73, 0.65, 8.0], [-8.19, 4.79, 8.0], [-7.84, 1.65, 9.36], [-5.38, 3.79, 9.36], [-4.91, 1.85, 9.58], [-7.37, 3.58, 9.58], [-7.38, 0.87, 11.13], [-4.92, 4.57, 11.13], [-5.39, 1.07, 11.33], [-7.85, 4.37, 11.33], [-7.44, 3.59, 12.68], [-4.98, 1.85, 12.68], [-5.74, 3.36, 12.68], [-8.2, 2.08, 12.68], [-7.85, 4.37, 14.02], [-5.39, 1.07, 14.02], [-4.92, 4.57, 14.21], [-7.38, 0.87, 14.21], [-7.38, 3.58, 15.8], [-4.92, 1.85, 15.8], [-5.39, 3.79, 15.99], [-7.85, 1.65, 15.99], [-7.44, 0.87, 17.33], [-4.98, 4.57, 17.33], [-5.74, 0.64, 17.33], [-8.2, 4.79, 17.33], [-7.85, 1.66, 18.67], [-5.39, 3.78, 18.67], [-4.94, 1.85, 18.86], [-7.39, 3.59, 18.87], [-7.42, 0.86, 20.45], [-4.93, 4.56, 20.45], [-5.42, 1.05, 20.62], [-7.87, 4.36, 20.64], [-7.46, 3.62, 22.02], [-5.0, 1.83, 21.95], [-5.74, 3.35, 21.98], [-8.21, 2.07, 22.04], [-7.79, 4.4, 23.35], [-5.4, 1.03, 23.29], [-5.0, 4.47, 23.55], [-7.41, 0.89, 23.53], [-4.76, 1.48, 43.77], [-2.92, 4.19, 43.54], [-0.3, 1.48, 43.77], [-6.65, 2.86, 43.37], [-6.66, 0.1, 43.37], [-2.91, 1.48, 43.47], [-0.41, 4.2, 43.45], [-5.46, 4.2, 43.23], [-7.79, 1.48, 43.2], [-9.2, 4.21, 41.99], [-3.59, 1.48, 41.68], [-7.76, 1.49, 40.5], [-5.31, 4.19, 40.48], [-1.6, 0.12, 40.58], [-1.6, 2.84, 40.58], [-7.99, 4.22, 40.58], [-5.04, 1.46, 40.49], [-0.44, 1.48, 40.28], [-2.79, 4.2, 40.81], [-4.0, 1.49, 39.02], [-8.92, 4.2, 39.01], [-2.77, 4.23, 37.54], [-0.32, 1.47, 37.54], [-6.46, 2.84, 37.55], [-6.46, 0.12, 37.55], [-2.93, 1.55, 37.55], [-0.16, 4.14, 37.55], [-5.28, 4.2, 37.55], [-7.65, 1.47, 37.55], [-8.92, 4.2, 36.08], [-4.0, 1.49, 36.08], [-7.69, 1.51, 34.61], [-5.24, 4.19, 34.61], [-1.54, 0.12, 34.61], [-1.54, 2.84, 34.61], [-7.85, 4.27, 34.61], [-5.08, 1.42, 34.61], [-0.36, 1.48, 34.61], [-2.73, 4.19, 34.61], [-4.0, 1.49, 33.14], [-8.92, 4.2, 33.14], [-2.77, 4.23, 31.67], [-0.32, 1.47, 31.67], [-6.46, 2.84, 31.67], [-6.46, 0.12, 31.67], [-2.93, 1.55, 31.67], [-0.16, 4.14, 31.67], [-5.28, 4.2, 31.67], [-7.65, 1.47, 31.67], [-9.05, 4.19, 30.1], [-4.08, 1.49, 30.27], [-7.76, 1.49, 28.72], [-5.35, 4.17, 28.79], [-1.62, 0.12, 28.83], [-1.63, 2.83, 28.85], [-7.99, 4.22, 28.6], [-5.18, 1.44, 28.82], [-0.43, 1.48, 28.84], [-2.82, 4.2, 28.88], [-4.01, 1.46, 27.43], [-8.89, 4.25, 26.99], [-2.74, 4.19, 26.04], [-0.3, 1.59, 25.89], [-6.51, 2.78, 25.63], [-6.47, 0.02, 25.84], [-2.94, 1.5, 25.95], [-0.21, 4.26, 25.57], [-5.27, 4.11, 25.61], [-7.67, 1.37, 25.6], [-4.37, 1.45, 24.79]], "relaxed_positions_A": [[-2.37, 3.49, 6.72], [-9.75, 1.95, 6.71], [-0.47, 3.79, 6.63], [-2.93, 1.64, 6.63], [-2.53, 0.88, 7.98], [-0.07, 4.56, 7.98], [-0.81, 0.65, 8.0], [-3.27, 4.79, 8.0], [-2.92, 1.65, 9.36], [-0.46, 3.79, 9.36], [-9.83, 1.85, 9.58], [-2.45, 3.58, 9.58], [-2.46, 0.87, 11.13], [-0.0, 4.57, 11.13], [-0.47, 1.07, 11.33], [-2.93, 4.37, 11.33], [-2.52, 3.59, 12.68], [-0.06, 1.85, 12.68], [-0.82, 3.36, 12.68], [-3.28, 2.08, 12.68], [-2.93, 4.37, 14.02], [-0.47, 1.07, 14.02], [-0.0, 4.57, 14.21], [-2.46, 0.87, 14.21], [-2.46, 3.58, 15.8], [-0.0, 1.85, 15.8], [-0.47, 3.79, 15.99], [-2.93, 1.65, 15.99], [-2.52, 0.87, 17.33], [-0.06, 4.57, 17.33], [-0.82, 0.64, 17.33], [-3.28, 4.79, 17.33], [-2.94, 1.66, 18.67], [-0.47, 3.79, 18.68], [-9.83, 1.86, 18.86], [-2.46, 3.59, 18.86], [-2.44, 0.86, 20.39], [-0.01, 4.57, 20.48], [-0.46, 1.08, 20.63], [-2.92, 4.37, 20.64], [-2.53, 3.58, 22.0], [-0.08, 1.84, 22.01], [-0.82, 3.37, 22.04], [-3.29, 2.06, 21.93], [-2.99, 4.32, 23.36], [-0.51, 1.02, 23.33], [-9.72, 4.54, 23.64], [-2.44, 0.76, 23.24], [-7.29, 3.49, 6.72], [-4.83, 1.95, 6.71], [-5.39, 3.79, 6.63], [-7.85, 1.64, 6.63], [-7.45, 0.88, 7.98], [-4.99, 4.56, 7.98], [-5.73, 0.65, 8.0], [-8.19, 4.79, 8.0], [-7.84, 1.65, 9.36], [-5.38, 3.79, 9.36], [-4.91, 1.85, 9.58], [-7.37, 3.58, 9.58], [-7.38, 0.87, 11.13], [-4.92, 4.57, 11.13], [-5.39, 1.07, 11.33], [-7.85, 4.37, 11.33], [-7.44, 3.59, 12.68], [-4.98, 1.85, 12.68], [-5.74, 3.36, 12.68], [-8.2, 2.08, 12.68], [-7.85, 4.37, 14.02], [-5.39, 1.07, 14.02], [-4.92, 4.57, 14.21], [-7.38, 0.87, 14.21], [-7.38, 3.58, 15.8], [-4.92, 1.85, 15.8], [-5.39, 3.79, 15.99], [-7.85, 1.65, 15.99], [-7.44, 0.87, 17.33], [-4.98, 4.57, 17.33], [-5.74, 0.64, 17.33], [-8.2, 4.79, 17.33], [-7.85, 1.65, 18.68], [-5.39, 3.78, 18.68], [-4.94, 1.85, 18.86], [-7.38, 3.58, 18.87], [-7.42, 0.85, 20.46], [-4.92, 4.56, 20.45], [-5.42, 1.05, 20.62], [-7.86, 4.35, 20.64], [-7.46, 3.61, 22.02], [-4.99, 1.84, 21.95], [-5.74, 3.35, 21.98], [-8.21, 2.07, 22.04], [-7.79, 4.38, 23.37], [-5.39, 1.04, 23.31], [-4.99, 4.48, 23.54], [-7.39, 0.88, 23.52], [-4.76, 1.48, 43.77], [-2.91, 4.19, 43.54], [-0.29, 1.48, 43.78], [-6.65, 2.87, 43.38], [-6.65, 0.1, 43.38], [-2.91, 1.48, 43.48], [-0.41, 4.2, 43.46], [-5.46, 4.2, 43.23], [-7.79, 1.48, 43.2], [-9.2, 4.21, 41.99], [-3.58, 1.48, 41.68], [-7.76, 1.49, 40.5], [-5.31, 4.19, 40.49], [-1.6, 0.12, 40.59], [-1.6, 2.84, 40.58], [-7.99, 4.22, 40.59], [-5.04, 1.46, 40.49], [-0.43, 1.48, 40.28], [-2.79, 4.2, 40.81], [-4.0, 1.49, 39.02], [-8.92, 4.2, 39.02], [-2.76, 4.23, 37.55], [-0.31, 1.47, 37.55], [-6.46, 2.84, 37.55], [-6.45, 0.12, 37.55], [-2.92, 1.55, 37.55], [-0.16, 4.14, 37.55], [-5.27, 4.2, 37.55], [-7.65, 1.48, 37.55], [-8.92, 4.21, 36.09], [-4.0, 1.49, 36.08], [-7.68, 1.51, 34.61], [-5.23, 4.19, 34.61], [-1.54, 0.12, 34.62], [-1.53, 2.84, 34.62], [-7.84, 4.27, 34.62], [-5.08, 1.42, 34.62], [-0.35, 1.48, 34.62], [-2.73, 4.19, 34.62], [-4.0, 1.49, 33.15], [-8.92, 4.2, 33.15], [-2.76, 4.23, 31.68], [-0.31, 1.47, 31.68], [-6.46, 2.84, 31.68], [-6.45, 0.12, 31.68], [-2.92, 1.55, 31.68], [-0.16, 4.14, 31.68], [-5.27, 4.2, 31.68], [-7.65, 1.48, 31.68], [-9.04, 4.19, 30.11], [-4.07, 1.49, 30.27], [-7.76, 1.49, 28.68], [-5.35, 4.18, 28.77], [-1.62, 0.13, 28.85], [-1.63, 2.83, 28.86], [-7.99, 4.21, 28.61], [-5.18, 1.45, 28.83], [-0.43, 1.48, 28.85], [-2.82, 4.2, 28.89], [-4.01, 1.47, 27.44], [-8.89, 4.26, 27.01], [-2.74, 4.2, 26.04], [-0.29, 1.6, 25.89], [-6.52, 2.79, 25.63], [-6.49, 0.01, 25.83], [-2.93, 1.51, 25.98], [-0.21, 4.28, 25.58], [-5.27, 4.12, 25.63], [-7.66, 1.38, 25.6], [-4.35, 1.46, 24.81]], "largest_force_eV_per_A": 0.055}, "notes_on_the_results": {"warnings": ["In the slab of BaCu₂O₂, the elements' potentials have shifted from the bulk's by amounts that differ by 0.27 eV, and their mean places its edges.", "BaCu₂O₂'s bare levels, and so the dipole, are those of its partly filled plane, and may be far from a real surface's. So may the line-up, where the crystals hardly bond.", "Alone, the slab of BaCu₂O₂ has rearranged, moving an atom of Cu by 1.4 Å. Its bare levels are that slab's, and the work is measured against it."]}, "run_times": ["structure search with the learned potential PET-MAD and D3 (166 atoms): 506 s on 16 vCPUs (AMD EPYC).", "r²SCAN+rVV10 potentials and edges of a bulk crystal in our DFT code, 2 runs (10 to 12 atoms): 5 to 6 s each on 16 vCPUs (AMD EPYC).", "HSE06 band edges of a bulk crystal in our DFT code, 2 runs (10 to 12 atoms): 7 to 9 s each on 16 vCPUs (AMD EPYC).", "r²SCAN+rVV10 relaxation of a slab in our DFT code, 3 runs (70 to 166 atoms): 65 to 406 s each on 16 vCPUs (AMD EPYC).", "r²SCAN+rVV10 single point of a slab in our DFT code, 3 runs (70 to 166 atoms): 35 to 175 s each on 16 vCPUs (AMD EPYC, Intel Xeon)."]}